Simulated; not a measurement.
{"material": "amorphous Si₆₄Y₃₆ oxynitride with 6% N", "family": "silicate, aluminate and oxynitride glasses", "design": {"Al": 0, "Mg": 0, "Sr": 0, "La": 0, "Y": 36, "Sc": 0, "Ta": 0, "Ti": 0, "nitrogen": 6}, "nominal_atomic_percent": {"Si": 23.13, "Y": 13.01, "O": 60.03, "N": 3.83}, "method": "One small cell of this glass, which a learned potential quenched from the melt. r²SCAN in the DFT code relaxed the atoms without spin, in a cell whose volume the potential had set, and HSE06 was run on the result. A gap lies between a cell's highest filled and lowest empty levels at Γ, so tail and defect states count. The formation energy is from the elements' crystals and O₂ and N₂ molecules, with no correction. The quench is many orders of magnitude faster than any real melt's, and the glass has no hydrogen or pores, so a deposited film may be denser or lighter. This composition may crystallise, unmix or lose nitrogen when it is really melted.", "check_against_measurements": "None of these values has been checked against measurements.", "atoms_in_the_cell": {"N": 3, "O": 50, "Si": 19, "Y": 11}, "shows_crystalline_order": false, "formation_energy_ev_per_atom": -3.122, "r2scan_gap_ev": 3.464, "hse06_gap_ev": 4.348, "relaxation": {"converged": true, "steps": 12, "energy_change_ev": -0.14, "largest_force_left_ev_per_angstrom": 0.036}, "structure_from_the_learned_potential": {"cubic_cell_side_angstrom": 10.452, "positions_angstrom": {"N": [[1.098, 0.656, 6.844], [1.351, 6.286, 6.824], [1.796, 0.52, 9.533]], "O": [[2.129, 8.701, 7.59], [7.872, 6.078, 0.426], [9.525, 7.205, 2.647], [5.536, 9.035, 1.524], [0.633, 3.958, 2.501], [1.408, 0.483, 4.136], [8.685, 3.4, 9.008], [6.126, 4.168, 9.966], [7.72, 7.242, 6.575], [5.393, 6.368, 0.7], [3.077, 9.968, 2.117], [8.866, 0.999, 7.629], [8.101, 3.966, 2.225], [7.148, 3.808, 4.815], [5.371, 8.795, 4.343], [4.302, 0.0, 10.216], [7.215, 6.152, 3.605], [3.526, 2.598, 10.402], [5.353, 3.004, 2.365], [0.703, 2.997, 9.95], [4.057, 1.611, 8.134], [3.085, 5.499, 1.686], [5.12, 8.014, 6.854], [1.411, 1.437, 1.559], [4.111, 10.289, 6.038], [0.038, 9.105, 8.732], [0.14, 3.907, 7.334], [3.411, 1.937, 3.532], [5.11, 2.433, 5.218], [9.389, 4.968, 4.252], [8.706, 8.83, 0.87], [3.257, 5.805, 9.544], [0.263, 8.444, 5.524], [9.82, 2.344, 4.42], [5.366, 4.6, 6.782], [3.345, 7.99, 0.404], [6.061, 0.743, 3.392], [7.872, 9.069, 3.722], [10.423, 5.354, 9.528], [0.47, 9.527, 2.21], [7.063, 0.011, 5.737], [2.684, 3.748, 7.029], [1.313, 4.087, 4.988], [7.031, 1.356, 9.405], [6.862, 9.015, 8.423], [6.286, 6.466, 8.691], [0.511, 7.337, 0.65], [9.597, 1.034, 0.158], [2.955, 7.976, 5.238], [6.833, 2.533, 7.152]], "Si": [[7.835, 4.68, 3.664], [1.229, 10.083, 8.109], [6.554, 7.633, 7.586], [1.625, 7.825, 6.195], [4.335, 8.741, 5.602], [4.085, 9.363, 0.994], [0.68, 1.432, 0.055], [5.032, 2.004, 3.603], [3.748, 6.391, 0.546], [1.645, 0.13, 2.602], [6.603, 9.908, 4.301], [6.518, 5.74, 10.1], [10.084, 8.325, 1.577], [3.384, 1.198, 9.573], [6.128, 3.481, 5.995], [0.051, 3.72, 4.013], [1.417, 4.633, 6.548], [10.259, 3.895, 8.897], [7.959, 2.139, 8.279]], "Y": [[4.215, 4.046, 8.528], [9.877, 5.4, 1.25], [8.943, 7.3, 4.842], [2.81, 3.367, 1.91], [2.716, 1.613, 5.769], [1.357, 7.088, 9.102], [5.772, 0.3, 7.495], [8.618, 9.915, 9.438], [6.906, 2.675, 0.876], [7.075, 7.696, 1.989], [9.912, 0.464, 5.488]]}}, "structure_relaxed_by_dft": {"cubic_cell_side_angstrom": 10.452, "positions_angstrom": {"N": [[1.101, 0.692, 6.825], [1.291, 6.304, 6.809], [1.744, 0.57, 9.514]], "O": [[2.075, 8.721, 7.59], [7.884, 6.135, 0.439], [9.579, 7.222, 2.68], [5.559, 9.101, 1.444], [0.679, 3.997, 2.529], [1.474, 0.483, 4.125], [8.681, 3.356, 9.002], [6.146, 4.178, 10.024], [7.668, 7.262, 6.574], [5.398, 6.419, 0.693], [3.104, 10.033, 2.052], [8.89, 0.938, 7.653], [8.177, 3.972, 2.196], [7.195, 3.742, 4.775], [5.359, 8.71, 4.374], [4.268, 10.438, 10.097], [7.24, 6.121, 3.585], [3.51, 2.611, 10.374], [5.487, 2.917, 2.348], [0.665, 3.027, 9.99], [4.016, 1.63, 8.089], [3.107, 5.505, 1.642], [5.08, 8.07, 6.916], [1.387, 1.48, 1.564], [4.086, 10.271, 6.027], [10.45, 9.149, 8.742], [0.137, 3.911, 7.355], [3.455, 1.988, 3.497], [5.134, 2.404, 5.201], [9.411, 4.952, 4.258], [8.703, 8.852, 0.933], [3.269, 5.846, 9.501], [0.233, 8.498, 5.531], [9.842, 2.327, 4.374], [5.41, 4.568, 6.733], [3.338, 8.011, 0.399], [6.033, 0.654, 3.457], [7.848, 9.035, 3.772], [10.386, 5.373, 9.544], [0.497, 9.556, 2.194], [6.996, 10.376, 5.823], [2.68, 3.8, 7.083], [1.326, 4.045, 5.026], [7.029, 1.345, 9.393], [6.837, 8.956, 8.499], [6.268, 6.393, 8.672], [0.487, 7.379, 0.629], [9.559, 1.053, 0.189], [2.92, 7.966, 5.24], [6.857, 2.487, 7.128]], "Si": [[7.871, 4.655, 3.645], [1.179, 10.117, 8.103], [6.518, 7.615, 7.611], [1.586, 7.849, 6.191], [4.3, 8.718, 5.61], [4.094, 9.393, 0.93], [0.64, 1.455, 0.07], [5.072, 1.964, 3.589], [3.752, 6.415, 0.511], [1.672, 0.16, 2.58], [6.572, 9.841, 4.38], [6.528, 5.754, 10.132], [10.093, 8.347, 1.607], [3.341, 1.228, 9.531], [6.163, 3.432, 5.965], [0.079, 3.709, 4.022], [1.403, 4.644, 6.568], [10.234, 3.905, 8.913], [7.97, 2.087, 8.249]], "Y": [[4.263, 4.068, 8.498], [9.907, 5.445, 1.287], [8.932, 7.264, 4.879], [2.821, 3.384, 1.891], [2.74, 1.644, 5.772], [1.33, 7.114, 9.086], [5.707, 0.201, 7.551], [8.582, 9.904, 9.479], [7.021, 2.658, 0.856], [7.064, 7.714, 2.011], [9.961, 0.428, 5.451]]}}, "run_times": ["a learned potential's quench at 7 K/ps in LAMMPS, 4 melts to a run, 4 runs (399 to 401 atoms): 3,292 to 4,205 s each on 4 vCPUs (AMD EPYC).", "a learned potential's quench of 6 small cells in LAMMPS (83 atoms): 207 s on 4 vCPUs (AMD EPYC).", "r²SCAN relaxation, 6 runs (80 to 83 atoms): 30 to 98 s each on 16 vCPUs (Intel Xeon).", "r²SCAN single point, 6 runs (80 to 83 atoms): 6 to 21 s each on 16 vCPUs (AMD EPYC, Intel Xeon).", "HSE06 single point, 6 runs (80 to 83 atoms): 16 to 33 s each on 16 vCPUs (Intel Xeon)."]}